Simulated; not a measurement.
{"series": "Grain boundaries in IrAl (CsCl type): the misorientation of the (111) twin, on other planes through [1-10]", "what_changes": "the plane's inclination to (111)", "about": "These values are gathered from the members' own records, and the series may have further members that aren't given here. A pair of members is compared in the methods that have both. The methods disagree on it if two put it in opposite orders, each by more than any stated margin, and it's otherwise too close to tell if one is within that margin. Signs are counted likewise. A percentage is null where the mean size is within the margin. Agreement between methods doesn't show that they're right.", "quantities": [{"quantity": "the boundary's energy, in J/m²", "methods_and_checks": ["DFT at 0 K in the DFT code, on the lowest form that a search with potentials found, but for any that was set aside. r²SCAN relaxed it, and PBEsol and RPBE are single points, scaled to their own bulk volumes. The boundary has the crystal's own composition. The parted faces keep the boundary's repeat, with no larger reconstruction, and may keep part of the boundary. A larger repeat or a further search may find a weaker cut. Our energies of conducting compounds' boundaries have no lab check, as we found no usable measurement."], "members": [{"member": "0.0°, Σ3 (111)[1-10] symmetric tilt boundary", "r²SCAN": 1.556, "PBEsol": 1.472, "RPBE": 1.298}, {"member": "19.5°, Σ3 (552)/(112)[1-10] asymmetric tilt boundary", "r²SCAN": 1.478, "PBEsol": 1.487, "RPBE": 1.287}, {"member": "25.2°, Σ3 (441)/(225)[1-10] asymmetric tilt boundary", "r²SCAN": 1.414, "PBEsol": 1.41, "RPBE": 1.215}, {"member": "35.3°, Σ3 (110)/(114)[1-10] asymmetric tilt boundary", "r²SCAN": 1.293, "PBEsol": 1.276, "RPBE": 1.092}, {"member": "43.3°, Σ3 (55-1)/(117)[1-10] asymmetric tilt boundary", "note": "Few or none of the search's random starts led straight to this form, so a lower one may well exist.", "r²SCAN": 1.277, "PBEsol": 1.252, "RPBE": 1.08}, {"member": "54.7°, Σ3 (22-1)/(001)[1-10] asymmetric tilt boundary", "r²SCAN": 1.047, "PBEsol": 1.038, "RPBE": 0.891}, {"member": "70.5°, Σ3 (11-1)/(-1-15)[1-10] asymmetric tilt boundary", "r²SCAN": 0.844, "PBEsol": 0.829, "RPBE": 0.718}, {"member": "76.7°, Σ3 (44-5)/(-2-27)[1-10] asymmetric tilt boundary", "r²SCAN": 0.831, "PBEsol": 0.817, "RPBE": 0.696}, {"member": "90.0°, Σ3 (112)[1-10] symmetric tilt boundary", "r²SCAN": 0.603, "PBEsol": 0.548, "RPBE": 0.49}], "agreement": {"margin": 0.02, "all methods": {"on_each_member's_sign": {"agree": 9, "disagree": 0}, "on_each_pair's_order": {"agree": 33, "disagree": 0, "too_close_to_tell": 3}}, "PBEsol against r²SCAN": {"on_each_member's_sign": {"agree": 9, "disagree": 0}, "on_each_pair's_order": {"agree": 33, "disagree": 0, "too_close_to_tell": 3}, "mean_difference": -0.0238, "mean_absolute_difference_as_percent_of_the_mean_size": 2.2, "mean_absolute_difference_in_changes_between_members_as_percent_of_their_mean_size": 7.8}, "RPBE against r²SCAN": {"on_each_member's_sign": {"agree": 9, "disagree": 0}, "on_each_pair's_order": {"agree": 33, "disagree": 0, "too_close_to_tell": 3}, "mean_difference": -0.175, "mean_absolute_difference_as_percent_of_the_mean_size": 15.2, "mean_absolute_difference_in_changes_between_members_as_percent_of_their_mean_size": 13.6}}}, {"quantity": "the work of separation, in J/m²", "methods_and_checks": ["DFT at 0 K in the DFT code, on the lowest form that a search with potentials found, but for any that was set aside. r²SCAN relaxed it, and PBEsol and RPBE are single points, scaled to their own bulk volumes. The boundary has the crystal's own composition. The parted faces keep the boundary's repeat, with no larger reconstruction, and may keep part of the boundary. A larger repeat or a further search may find a weaker cut. Our energies of conducting compounds' boundaries have no lab check, as we found no usable measurement."], "members": [{"member": "0.0°, Σ3 (111)[1-10] symmetric tilt boundary", "r²SCAN": 3.53, "PBEsol": 3.76, "RPBE": 2.93}, {"member": "19.5°, Σ3 (552)/(112)[1-10] asymmetric tilt boundary", "r²SCAN": 3.47, "PBEsol": 3.61, "RPBE": 2.81}, {"member": "25.2°, Σ3 (441)/(225)[1-10] asymmetric tilt boundary", "r²SCAN": 3.4, "PBEsol": 3.55, "RPBE": 2.77}, {"member": "35.3°, Σ3 (110)/(114)[1-10] asymmetric tilt boundary", "r²SCAN": 3.35, "PBEsol": 3.52, "RPBE": 2.77}, {"member": "43.3°, Σ3 (55-1)/(117)[1-10] asymmetric tilt boundary", "note": "Few or none of the search's random starts led straight to this form, so a lower one may well exist.", "r²SCAN": 3.76, "PBEsol": 3.94, "RPBE": 3.12}, {"member": "54.7°, Σ3 (22-1)/(001)[1-10] asymmetric tilt boundary", "r²SCAN": 3.9, "PBEsol": 4.08, "RPBE": 3.25}, {"member": "70.5°, Σ3 (11-1)/(-1-15)[1-10] asymmetric tilt boundary", "r²SCAN": 4.27, "PBEsol": 4.45, "RPBE": 3.55}, {"member": "76.7°, Σ3 (44-5)/(-2-27)[1-10] asymmetric tilt boundary", "r²SCAN": 4.3, "PBEsol": 4.47, "RPBE": 3.57}, {"member": "90.0°, Σ3 (112)[1-10] symmetric tilt boundary", "r²SCAN": 4.16, "PBEsol": 4.35, "RPBE": 3.44}], "agreement": {"margin": 0.04, "all methods": {"on_each_member's_sign": {"agree": 9, "disagree": 0}, "on_each_pair's_order": {"agree": 32, "disagree": 0, "too_close_to_tell": 4}}, "PBEsol against r²SCAN": {"on_each_member's_sign": {"agree": 9, "disagree": 0}, "on_each_pair's_order": {"agree": 34, "disagree": 0, "too_close_to_tell": 2}, "mean_difference": 0.177, "mean_absolute_difference_as_percent_of_the_mean_size": 4.7, "mean_absolute_difference_in_changes_between_members_as_percent_of_their_mean_size": 6.3}, "RPBE against r²SCAN": {"on_each_member's_sign": {"agree": 9, "disagree": 0}, "on_each_pair's_order": {"agree": 32, "disagree": 0, "too_close_to_tell": 4}, "mean_difference": -0.659, "mean_absolute_difference_as_percent_of_the_mean_size": 17.4, "mean_absolute_difference_in_changes_between_members_as_percent_of_their_mean_size": 14.2}}}, {"quantity": "the excess volume, in Å³/Å²", "methods_and_checks": ["DFT at 0 K in the DFT code, on the lowest form that a search with potentials found, but for any that was set aside. r²SCAN relaxed it, and PBEsol and RPBE are single points, scaled to their own bulk volumes. The boundary has the crystal's own composition. The parted faces keep the boundary's repeat, with no larger reconstruction, and may keep part of the boundary. A larger repeat or a further search may find a weaker cut. Our energies of conducting compounds' boundaries have no lab check, as we found no usable measurement."], "members": [{"member": "0.0°, Σ3 (111)[1-10] symmetric tilt boundary", "r²SCAN": 0.63}, {"member": "19.5°, Σ3 (552)/(112)[1-10] asymmetric tilt boundary", "r²SCAN": 0.43}, {"member": "25.2°, Σ3 (441)/(225)[1-10] asymmetric tilt boundary", "r²SCAN": 0.46}, {"member": "35.3°, Σ3 (110)/(114)[1-10] asymmetric tilt boundary", "r²SCAN": 0.48}, {"member": "43.3°, Σ3 (55-1)/(117)[1-10] asymmetric tilt boundary", "note": "Few or none of the search's random starts led straight to this form, so a lower one may well exist.", "r²SCAN": 0.45}, {"member": "54.7°, Σ3 (22-1)/(001)[1-10] asymmetric tilt boundary", "r²SCAN": 0.41}, {"member": "70.5°, Σ3 (11-1)/(-1-15)[1-10] asymmetric tilt boundary", "r²SCAN": 0.33}, {"member": "76.7°, Σ3 (44-5)/(-2-27)[1-10] asymmetric tilt boundary", "r²SCAN": 0.4}, {"member": "90.0°, Σ3 (112)[1-10] symmetric tilt boundary", "r²SCAN": 0.17}]}]}